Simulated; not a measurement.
{"material": "Fm-3m CoSi₂(110) on Pnma Ca₃SiO(001)", "family": "metals on semiconductors and insulators", "design": {"substrate": "Ca3SiO", "film": "CoSi2", "fit": 1}, "method": "One abrupt interface between two stoichiometric slabs in vacuum, at 0 K, with the film strained to the substrate. Indices are on the axes of each space group's standard setting. Each crystal was relaxed beforehand in r²SCAN+rVV10 in VASP. The learned potential PET-MAD ranked its faces and endings, and with D3 chose the arrangement, and but for magnetic metals and some other magnets set the film's thinning and inner displacements and each slab's far face, which DFT holds as they are. r²SCAN+rVV10 in our DFT code (PAW, 480 eV, dipole correction) relaxed up to 6 Å on each side of the interface, and the same atoms of each slab alone, for up to three pairs of endings. The values are those of the pair with the highest work of separation less the cost of its two cuts, which is the potential's less what the bare slabs gain in DFT. Band edges are those of the unstrained bulk crystals in HSE06, plus any spin–orbit shift from r²SCAN in VASP, lined up by the atoms' potentials in each slab's middle, and followed to the interface along any field there.", "check_against_measurements": {"summary": "The barriers were compared with published measurements on 249 pairs, whatever face was measured and with a pair's two barriers related by its measured gap, and were 0.45 eV off for electrons and 0.53 for holes (root mean square), with the largest misses on wide gaps. Their differences between two substrates under one metal beat predicting none, though for electrons only narrowly without the gaps of over 5 eV, but those between two metals on one substrate didn't: they were 0.44 eV off against 0.38, though 70% of those measured at 0.2 eV or more had the right sign. The works were compared with those of 62 pairs, mostly from liquid drops on ceramics or glass and then raised by 28% (the median by which the solid metals' calculated surface energies exceed their liquids' measured surface tensions), and were 0.76 J/m² too high on average, most of all on nitrides, SiC and diamond, and their differences were worse than predicting none (1.04 against 0.54 J/m²). The dipole is unchecked. Where two metals' barriers were calculated to differ by 0.65 eV or more, the measured difference was typically a third of that, so a ranking of metals is the calculation's, and may not hold in real contacts. The 25 electron barriers that were calculated at 0.6 eV or less, with 1.5 eV or more for holes, were 0.5 eV too low on average. About a fifth of the library was added after this comparison: most of its magnets, ordered alloys and semimetals, every crystal of over 24 atoms, and those with Pr, Nd or a noble gas. Eleven electron barriers with those metals, seven of them Cr's, were then 0.77 eV off, or 0.43 without Cr on BN, which was 2.2 eV too low. Three more were stopped unfinished.", "properties": {"electron barrier": {"bar": "missed, with an error in a change of substrate of 0.63 eV, against a bar of 0.40 and 1.31 for predicting no change", "least_change_taken_as_resolved": "0.65 eV"}, "hole barrier": {"bar": "missed, with an error in a change of substrate of 0.80 eV, against a bar of 0.40 and 1.71 for predicting no change", "least_change_taken_as_resolved": "0.8 eV"}}, "failed": {"a barrier's change between two metals on one substrate": "an error of 0.44 eV, against a bar of 0.40 and 0.38 for predicting no change", "work of separation": "an error in a change of 1.04 J/m², against a bar of 0.45 and 0.54 for predicting no change"}}, "known_limit": "Against measurements of liquid metals on crystals with a gap, this method's works of separation did worse than predicting no change. They are those of ideal, clean faces, and can be many times the measured ones, above all on diamond, SiC and nitrides.", "warnings": ["Nothing tests how far the two crystals would react in time, or whether this interface could be grown. Other faces, endings or oxygen contents can give very different values."], "caution": "Some of these results are doubtful; see the notes after them.", "substrate": {"formula": "Ca3SiO", "space_group": "Pnma", "lattice_lengths_A": [6.632, 9.374, 6.652], "face": "(001)", "cells_in_the_ending": 1, "outer_planes_before_relaxing": "Ca₂, CaSi₂O₂ at 1.7 Å, Ca at 1.9 Å (the cut goes through a plane of Ca₄, and leaves it partly filled, with Ca₂)", "on_the_relaxed_bare_face": "each element's outermost atom lies at a depth of 0.0 Å for Ca, 1.2 Å for O and 1.4 Å for Si", "hse06_gap_eV": 0.55, "r2scan_rvv10_gap_without_spin_orbit_coupling_eV": 0.27, "spin_orbit_coupling_included": false, "bare_ionisation_energy_eV": 1.91, "bare_electron_affinity_eV": 1.35}, "film": {"formula": "CoSi2", "space_group": "Fm-3m", "lattice_lengths_A": [5.308, 5.308, 5.308], "face": "(110)", "cells_in_the_ending": 1, "outer_planes_before_relaxing": "CoSi₂, CoSi₂ at 1.9 Å", "on_the_relaxed_bare_face": "each element's outermost atom lies at a depth of 0.0 Å for Co and 0.1 Å for Si", "note": "The lattice lengths are the unstrained crystal's, and the bare levels the strained film's.", "bare_work_function_eV": 4.98}, "fit": "3 cells of CoSi₂(110) on 1 of Ca₃SiO(001), with [1-1-2] along [100], in 62.2 Å² and 133 atoms; the film is strained by +2.0% and +2.0% in the plane and −1.9% along its normal", "values": {"electron_barrier_eV": 0.57, "hole_barrier_eV": -0.02, "work_of_separation_J_per_m2": 1.71, "shortest_distance_across_A": 2.45, "interface_dipole_eV": 3.06}, "standard_errors": {"electron_barrier_eV": 0.2, "hole_barrier_eV": 0.2, "interface_dipole_eV": 0.2}, "definitions": {"electron_barrier_eV": "The substrate's conduction edge less the Fermi level.", "hole_barrier_eV": "The Fermi level less the substrate's valence edge.", "work_of_separation_J_per_m2": "The energy to part the interface into two relaxed slabs, with the film still strained.", "shortest_distance_across_A": "The shortest distance between an atom of the substrate and one of the film.", "interface_dipole_eV": "How far joining raises the film's levels against the substrate's, from where a common vacuum level puts them.", "standard_errors": "Rough allowances for tied endings, a field in a slab, charge in r²SCAN's bands or a semimetal's gap on the k-mesh. They aren't statistical, and leave out the method's own error."}, "search": ["the learned potential PET-MAD, with D3's dispersion, relaxed 32 placings of 3 pairs of endings, and has a work of separation of 1.82 J/m² for this one", "Ca₃SiO ends, before relaxing and in one cell of its face, in Ca₂, CaSi₂O₂ at 1.7 Å, Ca at 1.9 Å (the cut goes through a plane of Ca₄, and leaves it partly filled, with Ca₂)", "CoSi₂ ends, before relaxing and in one cell of its face, in CoSi₂, CoSi₂ at 1.9 Å"], "other_endings": ["in the same DFT with Ca₃SiO ending in Ca₂, CaSi₂O₂ at 1.6 Å, Ca at 1.8 Å (the cut goes through a plane of Ca₄, and leaves it partly filled, with Ca₂), which ranks 0.23 J/m² behind: electron barrier 0.87 eV, hole barrier −0.32 eV, dipole +2.70 eV and work of separation 1.44 J/m², with a bare ionisation energy of 1.96 eV for Ca₃SiO and Co–Ca nearest across (its joined cell's furthest atom, of Ca, moved 0.73 Å; less sure, for charge in r²SCAN's own bands and a negative barrier)", "in the same DFT with Ca₃SiO ending in another arrangement of the same planes, which ranks 0.26 J/m² behind: electron barrier 0.86 eV, hole barrier −0.31 eV, dipole +2.70 eV and work of separation 1.44 J/m², with a bare ionisation energy of 1.97 eV for Ca₃SiO and Co–Ca nearest across (its joined cell's furthest atom, of Ca, moved 0.83 Å; less sure, for charge in r²SCAN's own bands and a negative barrier)"], "bonding": "shortest distance across 2.45 Å (Si–Si, the film's atom first); contacts within 1.17 times their covalent radii and 0.7 Å of both atoms' shortest: Si–Si 3.2 per nm² at 2.45–2.46 Å, Co–Si 3.2 per nm² at 2.64–2.66 Å, Si–Ca 14.5 per nm² at 2.85–3.34 Å, Co–Ca 8.0 per nm² at 2.94–3.32 Å", "structure": {"cell_A": [[6.632, 0.0, 0.0], [0.0, 9.374, 0.0], [0.0, 0.0, 50.4]], "symbols": "Ca Ca Ca Si O O Si Ca Ca Ca Ca Ca Ca Si O O Si Ca Ca Ca Ca Ca Ca Si O O Si Ca Ca Ca Ca Ca Ca Si O O Si Ca Ca Ca Ca Ca Ca Si O O Si Ca Ca Ca Ca Ca Ca Si O O Si Ca Ca Ca Ca Ca Ca Si O O Si Ca Ca Ca Co Si Si Co Si Si Co Si Si Co Si Si Co Si Si Co Si Si Co Si Si Co Si Si Co Si Si Co Si Si Co Si Si Co Si Si Co Si Si Co Si Si Co Si Si Co Si Si Co Si Si Co Si Si Co Si Si Co Si Si Co Si Si", "substrate_atoms": 70, "positions_from_the_learned_potential_A": [[5.65, 0.02, 7.56], [1.01, 4.68, 7.57], [3.31, 7.03, 8.64], [0.01, 2.34, 8.96], [3.01, 4.7, 8.74], [3.63, 9.36, 8.73], [0.01, 7.04, 9.0], [3.31, 2.34, 8.8], [4.91, 9.26, 10.6], [5.03, 4.75, 10.26], [1.64, 9.31, 10.31], [1.76, 4.79, 10.64], [0.01, 2.34, 11.97], [3.33, 7.04, 12.11], [6.61, 4.68, 12.14], [0.01, 0.01, 12.15], [3.3, 2.34, 12.11], [0.01, 7.03, 12.28], [4.93, 0.16, 13.72], [4.93, 4.53, 13.72], [1.61, 0.16, 13.81], [1.61, 4.53, 13.81], [3.31, 7.03, 15.21], [6.62, 2.34, 15.43], [3.32, 4.69, 15.43], [3.32, 0.0, 15.43], [0.02, 7.03, 15.43], [3.32, 2.34, 15.65], [5.02, 9.22, 17.05], [5.02, 4.84, 17.05], [1.7, 9.22, 17.14], [1.7, 4.84, 17.14], [0.0, 2.34, 18.54], [3.33, 7.03, 18.75], [0.0, 4.69, 18.76], [0.0, 0.0, 18.76], [3.3, 2.34, 18.76], [6.63, 7.03, 18.98], [4.93, 0.16, 20.38], [4.93, 4.53, 20.38], [1.61, 0.16, 20.46], [1.61, 4.53, 20.46], [3.31, 7.03, 21.87], [6.62, 2.34, 22.08], [3.32, 4.69, 22.08], [3.32, 0.0, 22.08], [0.02, 7.03, 22.09], [3.32, 2.34, 22.3], [5.02, 9.22, 23.7], [5.02, 4.84, 23.7], [1.7, 9.22, 23.79], [1.7, 4.84, 23.79], [6.63, 2.35, 25.1], [3.33, 7.05, 25.32], [0.01, 4.64, 25.38], [6.62, 0.05, 25.38], [3.3, 2.34, 25.4], [0.01, 7.02, 25.48], [4.91, 0.06, 27.26], [4.82, 4.66, 26.92], [1.73, 0.06, 26.98], [1.65, 4.57, 27.38], [3.31, 7.04, 28.96], [0.01, 2.34, 29.99], [3.53, 4.68, 28.66], [3.1, 0.03, 28.66], [6.62, 7.03, 28.31], [3.33, 2.28, 29.65], [5.46, 5.21, 30.18], [1.12, 8.82, 30.22], [5.52, 0.78, 42.84], [1.0, 1.63, 42.79], [3.4, 9.3, 42.79], [2.2, 0.77, 41.07], [2.18, 7.82, 41.06], [0.01, 9.35, 41.06], [5.51, 0.77, 39.22], [1.07, 1.57, 39.21], [3.33, 9.35, 39.21], [2.2, 0.77, 37.39], [2.17, 7.82, 37.39], [0.02, 9.35, 37.39], [5.52, 0.76, 35.55], [1.06, 1.58, 35.58], [3.35, 9.33, 35.59], [2.21, 0.78, 33.77], [2.18, 7.82, 33.73], [6.63, 9.35, 33.71], [5.57, 0.81, 31.81], [1.1, 1.64, 32.04], [3.42, 9.35, 31.98], [1.09, 3.9, 42.84], [3.21, 4.75, 42.79], [5.61, 3.05, 42.79], [4.41, 3.9, 41.07], [4.39, 1.57, 41.06], [2.22, 3.1, 41.06], [1.09, 3.9, 39.22], [3.28, 4.7, 39.21], [5.54, 3.1, 39.21], [4.41, 3.9, 37.39], [4.38, 1.57, 37.39], [2.23, 3.1, 37.39], [1.08, 3.91, 35.55], [3.26, 4.71, 35.59], [5.56, 3.09, 35.58], [4.4, 3.9, 33.77], [4.41, 1.54, 33.74], [2.2, 3.14, 33.74], [1.04, 3.87, 31.81], [3.19, 4.7, 31.98], [5.52, 3.04, 32.04], [3.3, 7.03, 42.84], [5.42, 7.88, 42.79], [1.19, 6.18, 42.79], [6.62, 7.02, 41.07], [6.6, 4.7, 41.06], [4.43, 6.23, 41.06], [3.3, 7.02, 39.22], [5.49, 7.82, 39.21], [1.12, 6.22, 39.21], [6.62, 7.02, 37.39], [6.59, 4.7, 37.39], [4.44, 6.22, 37.39], [3.3, 7.02, 35.55], [5.5, 7.8, 35.54], [1.11, 6.24, 35.54], [6.62, 7.02, 33.64], [6.61, 4.7, 33.71], [4.43, 6.23, 33.73], [3.3, 7.02, 31.91], [5.39, 7.87, 31.88], [1.21, 6.17, 31.89]], "relaxed_positions_A": [[5.65, 0.02, 7.56], [1.01, 4.68, 7.57], [3.31, 7.03, 8.64], [0.01, 2.34, 8.96], [3.01, 4.7, 8.74], [3.63, 9.36, 8.73], [0.01, 7.04, 9.0], [3.31, 2.34, 8.8], [4.91, 9.26, 10.6], [5.03, 4.75, 10.26], [1.64, 9.31, 10.31], [1.76, 4.79, 10.64], [0.01, 2.34, 11.97], [3.33, 7.04, 12.11], [6.61, 4.68, 12.14], [0.01, 0.01, 12.15], [3.3, 2.34, 12.11], [0.01, 7.03, 12.28], [4.93, 0.16, 13.72], [4.93, 4.53, 13.72], [1.61, 0.16, 13.81], [1.61, 4.53, 13.81], [3.31, 7.03, 15.21], [6.62, 2.34, 15.43], [3.32, 4.69, 15.43], [3.32, 0.0, 15.43], [0.02, 7.03, 15.43], [3.32, 2.34, 15.65], [5.02, 9.22, 17.05], [5.02, 4.84, 17.05], [1.7, 9.22, 17.14], [1.7, 4.84, 17.14], [0.0, 2.34, 18.54], [3.33, 7.03, 18.75], [0.0, 4.69, 18.76], [0.0, 0.0, 18.76], [3.3, 2.34, 18.76], [6.63, 7.03, 18.98], [4.93, 0.16, 20.38], [4.93, 4.53, 20.38], [1.61, 0.16, 20.46], [1.61, 4.53, 20.46], [3.31, 7.03, 21.87], [6.62, 2.34, 22.08], [3.32, 4.69, 22.08], [3.32, 0.0, 22.08], [0.02, 7.03, 22.09], [3.32, 2.34, 22.3], [5.02, 9.22, 23.7], [5.02, 4.84, 23.7], [1.7, 9.22, 23.79], [1.7, 4.84, 23.79], [6.63, 2.35, 25.12], [3.33, 7.04, 25.36], [0.01, 4.65, 25.4], [6.62, 0.04, 25.4], [3.31, 2.34, 25.42], [0.01, 7.02, 25.5], [4.92, 0.07, 27.28], [4.82, 4.67, 26.91], [1.76, 0.04, 26.96], [1.66, 4.58, 27.39], [3.32, 7.04, 28.95], [0.01, 2.34, 29.94], [3.55, 4.65, 28.68], [3.09, 0.03, 28.68], [6.62, 7.03, 28.36], [3.33, 2.3, 29.61], [5.46, 5.17, 30.17], [1.14, 8.86, 30.19], [5.52, 0.77, 42.85], [1.0, 1.62, 42.8], [3.4, 9.3, 42.8], [2.2, 0.77, 41.08], [2.18, 7.82, 41.07], [0.01, 9.35, 41.07], [5.51, 0.77, 39.24], [1.07, 1.57, 39.22], [3.33, 9.35, 39.22], [2.2, 0.77, 37.4], [2.17, 7.82, 37.4], [0.02, 9.35, 37.4], [5.51, 0.76, 35.55], [1.07, 1.57, 35.56], [3.33, 9.34, 35.57], [2.21, 0.75, 33.71], [2.19, 7.8, 33.71], [6.62, 9.35, 33.7], [5.56, 0.8, 31.82], [1.07, 1.66, 32.04], [3.45, 9.32, 31.96], [1.09, 3.9, 42.85], [3.21, 4.75, 42.8], [5.61, 3.05, 42.8], [4.41, 3.9, 41.08], [4.39, 1.57, 41.07], [2.22, 3.1, 41.07], [1.09, 3.89, 39.24], [3.28, 4.7, 39.22], [5.55, 3.1, 39.22], [4.41, 3.9, 37.4], [4.38, 1.57, 37.4], [2.23, 3.1, 37.4], [1.1, 3.91, 35.55], [3.28, 4.7, 35.57], [5.54, 3.1, 35.56], [4.41, 3.91, 33.71], [4.41, 1.54, 33.72], [2.21, 3.13, 33.72], [1.05, 3.87, 31.82], [3.16, 4.73, 31.97], [5.55, 3.01, 32.03], [3.31, 7.02, 42.85], [5.42, 7.87, 42.8], [1.19, 6.17, 42.8], [6.62, 7.02, 41.08], [6.6, 4.69, 41.07], [4.44, 6.22, 41.07], [3.3, 7.02, 39.24], [5.49, 7.82, 39.22], [1.12, 6.22, 39.22], [6.62, 7.02, 37.4], [6.59, 4.7, 37.4], [4.44, 6.22, 37.4], [3.31, 7.02, 35.56], [5.51, 7.8, 35.53], [1.1, 6.25, 35.53], [6.62, 7.02, 33.6], [6.62, 4.69, 33.7], [4.43, 6.24, 33.71], [3.3, 7.02, 31.89], [5.4, 7.86, 31.82], [1.2, 6.17, 31.82]], "largest_force_eV_per_A": 0.04}, "notes_on_the_results": {"warnings": ["Ca₃SiO's bare levels, and so the dipole, are those of its partly filled plane, and may be far from a real surface's. So may the line-up, where the crystals hardly bond.", "The Fermi level has reached r²SCAN's own valence band, whose carriers hold it back, so the barriers are less sure. The edges are read just behind the relaxed atoms.", "A negative barrier's size isn't reliable, since the edges were corrected after the charge had settled, and the k-mesh misses the band's extremum. It means that there is little or no barrier, and that the other is about the gap."]}, "run_times": ["structure search with the learned potential PET-MAD and D3 (133 atoms): 236 s on 16 vCPUs (Intel Xeon).", "r²SCAN+rVV10 potentials and edges of a bulk crystal in our DFT code (20 atoms): 6 s on 16 vCPUs (AMD EPYC).", "HSE06 band edges of a bulk crystal in our DFT code (20 atoms): 9 s on 60 vCPUs (AMD EPYC).", "r²SCAN+rVV10 relaxation of a slab in our DFT code, 4 runs (63 to 133 atoms): 50 to 784 s each on 16 vCPUs (AMD EPYC, Intel Xeon).", "r²SCAN+rVV10 single point of a slab in our DFT code, 4 runs (63 to 133 atoms): 61 to 503 s each on 16 vCPUs (AMD EPYC).", "r²SCAN+rVV10 relaxation of a slab in our DFT code, 3 runs (70 atoms): 236 to 478 s each on 16 vCPUs (AMD EPYC, Intel Xeon).", "r²SCAN+rVV10 single point of a slab in our DFT code, 3 runs (70 atoms): 267 to 853 s each on 16 vCPUs (AMD EPYC, Intel Xeon)."]}